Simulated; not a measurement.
{"property": "local vibrational modes of a defect", "host": "zinc-blende GaAs", "formula": "GaAs", "defect": "Si on a site of Ga paired with a vacancy of Ga", "symbol": "Si_Ga–v_Ga", "charge": "-2", "space_group_of_the_host": "F-43m", "series": ["Local modes of Si on a site of Ga paired with another defect, in zinc-blende GaAs", "Local modes of Si_Ga–v_Ga in zinc-blende GaAs, by charge", "Local modes of Si_Ga–v_Ga(-2) across hosts"], "method": "Every value is calculated by DFT, and not measured, in the plane-wave PAW program VASP 6.6.1, and is in the meta-GGA r²SCAN unless it's under another method's name. The cell has 64 sites, on the lattice of r²SCAN in our DFT code, with a shifted 2×2×2 k-mesh, a cutoff of 500 eV and the PAW files As_GW, Ga_d_GW and Si. Its charge has a uniform background, and its forces no correction for that. Each run began with a rough one in PBEsol, from neutral atoms, whose mismatch in charge can set off a BRMIX warning there. The form and spin that it starts from were the lowest at this charge in HSE06, in a search of many sites, shapes and spins in our DFT code, on an earlier build, in which this charge is stable for some Fermi levels. That leaves out states whose carrier spreads into the host's bands. Such a search misses a lower form in about 4% of cases. r²SCAN relaxed that start, and moved the light atom (Si#1) by ±0.02 Å along three axes. The other force constants began as the perfect supercell's in r²SCAN, with guessed springs for new bonds. Those that a local mode needs were then calculated, by further moves along it, until at least 95% of it lay along calculated moves. That analysis is by our own code. To compare methods, r²SCAN, the screened hybrid HSE06 and the GGAs PBEsol and RPBE were each set to relax the defect in a cell of 64 sites with one k-point, and to move it there along the highest of those modes, up to three (only the highest of a degenerate set), allowing for a small change in their shape. All keep that one lattice. Each method's own would change its values. There is no dispersion term, spin–orbit coupling, temperature or zero-point expansion of the lattice.", "lab_check": "For modes of heavier atoms, r²SCAN passed a check against 45 measured lines in semiconductors, with none in an oxide. It found no mode for one. Its harmonic values of the rest were 2.0% off on average and 9% at worst, and its changes between defects in one host were 8% off, with the right sign in 269 of the 270 that were over 3%. HSE06 was about 2% off, and PBEsol and RPBE 3 to 4% too low. Over both H and heavier atoms, 45 isotope shifts were 4.6% off. Most of the measured lines were read in abstracts, reviews and tables, and no mode in a gap of the host's bands was among them.", "known_error": "No larger cell was tried in this host. In silicon, a cell of this size with this k-mesh mostly gave wavenumbers up to 3% lower than one of 216 sites, and another structure for H beside Pt or Ag. Harder PAW files at 950 eV changed 115 defects' modes by 0.5% on average and 7% at most. Moving every atom changed three defects' by at most 0.2%. A mode near a band's edge can count as local in one cell and not in another, and one can be missed if it's weakly localised, above all in a gap, or if it lies mostly on a displaced neighbour. Under 1,000 cm⁻¹ HSE06's values, which come from its forces, are now and then rough. ", "definitions": "A local mode here lies outside the perfect crystal's phonon bands (over 1% above their top, or in a gap and 2.5% clear of them), and has at least 30% of its kinetic energy on the light atoms and their neighbours. The defect's other atoms may have modes of their own, which are given apart, and only where they were calculated and lie over 2% above the bands. The point group is that of the atoms within about 3 Å of the defect, to 0.05 Å. Modes that it makes degenerate are given as one, at their mean, since the cell's shape and its k-points can split them, and can lower the point group too. Wavenumbers are harmonic unless they're called anharmonic, and are for each element's commonest isotope. Whether a mode shows in infrared absorption or Raman scattering isn't calculated. A light atom's force constants and own wavenumbers are with every other atom held, along its three principal axes, and aren't lines of a spectrum. Its quartiles are those of the wavenumbers among which its kinetic energy along that axis is shared once all atoms move. Inside the host's bands these are rough, since they rest mostly on the perfect crystal's force constants, and are no sharp lines. A small v is a vacancy.", "structure_in_r²SCAN": {"shape": "One Si lies on a 4-fold site of Ga, with 4 As at 2.36 to 2.42 Å. A 4-fold site of Ga is empty, 3.97 Å from the Si.", "point_group": "Cs", "atoms_Å": {"Si#1": "0.000 0.000 0.000", "As#2": "-1.461 -1.460 1.146", "As#3": "1.425 1.425 1.312", "As#4": "1.385 -1.359 -1.444", "As#5": "-1.360 1.385 -1.443"}, "largest_force_left_eV/Å": 0.005}, "electrons_in_r²SCAN": {"net_spin_μB": 0, "least_gap_within_one_spin_at_the_k_point_eV": 1.32, "energies_of_other_net_spins_above_it_unrelaxed_with_64_sites_and_one_k_point_eV": {"2 μB": 1.35}}, "top_of_the_host's_phonon_bands_in_r²SCAN": "285 cm⁻¹, from the force constants of a perfect cell of 216 sites. Those lack the long-range field of the longest longitudinal optical waves, which may lie higher, or in a gap. Without that field a gap among the optical bands can also close, and a mode in it then isn't listed.", "local_modes": [{"r²SCAN_wavenumber_cm⁻¹": 386, "degeneracy": 1, "lies": "35% above the host's phonon bands", "shares_of_its_kinetic_energy": {"Si#1": 0.82, "As#2": 0.1, "As#3": 0.05}, "moves_for_a_longest_of_1": {"Si#1": "0.70 0.70 -0.14", "As#2": "-0.13 -0.14 0.10", "As#3": "-0.10 -0.10 -0.05", "As#4": "-0.04 -0.03 0.02", "As#5": "-0.03 -0.04 0.02"}, "changes_of_bonds_with_those_moves": {"Si#1–As#2": 1.15, "Si#1–As#3": -0.89, "Si#1–As#4": -0.11, "Si#1–As#5": -0.11}, "direction_of_Si#1's_move": "8° from a ⟨110⟩ direction", "isotopes_in_r²SCAN": [{"change": "³⁰Si in place of ²⁸Si at Si#1", "wavenumber_cm⁻¹": 375, "shift_cm⁻¹": -10.7}], "by_method_with_64_sites_and_one_k_point_cm⁻¹": {"r²SCAN": 396, "HSE06": 405, "PBEsol": 387, "RPBE": 395}, "methods'_range_as_%_of_their_mean": 4.6}, {"r²SCAN_wavenumber_cm⁻¹": 355, "degeneracy": 1, "lies": "24% above the host's phonon bands", "shares_of_its_kinetic_energy": {"Si#1": 0.81, "As#3": 0.06, "As#4": 0.05, "As#5": 0.05}, "moves_for_a_longest_of_1": {"Si#1": "-0.09 -0.11 -0.99", "As#2": "-0.04 -0.04 0.06", "As#3": "0.08 0.08 0.12", "As#4": "-0.06 0.06 0.12", "As#5": "0.05 -0.06 0.12"}, "changes_of_bonds_with_those_moves": {"Si#1–As#2": 0.43, "Si#1–As#3": 0.82, "Si#1–As#4": -0.73, "Si#1–As#5": -0.72}, "direction_of_Si#1's_move": "8° from a ⟨100⟩ direction", "isotopes_in_r²SCAN": [{"change": "³⁰Si in place of ²⁸Si at Si#1", "wavenumber_cm⁻¹": 345, "shift_cm⁻¹": -9.7}], "by_method_with_64_sites_and_one_k_point_cm⁻¹": {"r²SCAN": 357, "HSE06": 364, "PBEsol": 352, "RPBE": 358}, "methods'_range_as_%_of_their_mean": 3.2}, {"r²SCAN_wavenumber_cm⁻¹": 353, "degeneracy": 1, "lies": "24% above the host's phonon bands", "shares_of_its_kinetic_energy": {"Si#1": 0.81, "As#5": 0.07, "As#4": 0.07}, "moves_for_a_longest_of_1": {"Si#1": "0.71 -0.71 0.01", "As#2": "-0.04 0.05 0.00", "As#3": "-0.04 0.04 0.00", "As#4": "-0.12 0.11 0.08", "As#5": "-0.11 0.12 -0.08"}, "changes_of_bonds_with_those_moves": {"Si#1–As#4": -0.98, "Si#1–As#5": 0.99}, "direction_of_Si#1's_move": "1° from a ⟨110⟩ direction", "isotopes_in_r²SCAN": [{"change": "³⁰Si in place of ²⁸Si at Si#1", "wavenumber_cm⁻¹": 343, "shift_cm⁻¹": -9.6}], "by_method_with_64_sites_and_one_k_point_cm⁻¹": {"r²SCAN": 347, "HSE06": 360, "PBEsol": 343, "RPBE": 350}, "methods'_range_as_%_of_their_mean": 4.7}], "light_atoms_in_r²SCAN": [{"atom": "Si#1", "neighbours_Å": {"As#2": 2.362, "As#3": 2.405, "As#4": 2.419, "As#5": 2.419}, "principal_axes": [{"axis": "-0.70 -0.70 0.16", "force_constant_eV/Å²": 12.9, "own_wavenumber_cm⁻¹": 354, "quartiles_cm⁻¹": [390, 390, 390]}, {"axis": "0.09 0.13 0.99", "force_constant_eV/Å²": 10.9, "own_wavenumber_cm⁻¹": 326, "quartiles_cm⁻¹": [360, 360, 360]}, {"axis": "-0.71 0.70 -0.03", "force_constant_eV/Å²": 10.8, "own_wavenumber_cm⁻¹": 324, "quartiles_cm⁻¹": [350, 350, 350]}]}], "bonds_by_method_with_64_sites_and_one_k_point_Å": {"mean from Si#1 to As#2, As#3, As#4 and As#5": {"r²SCAN": 2.398, "HSE06": 2.394, "PBEsol": 2.406, "RPBE": 2.399}}, "host_crystal": {"primitive_cell_Å": ["2.8340 -2.8341 0.0000", "-2.8340 0.0000 -2.8340", "2.8340 2.8341 0.0000"], "supercell_matrices": {"64 sites": [[2, 4, 2], [2, 0, 2], [2, 0, -2]]}}, "run_times": ["r²SCAN relaxation, force constants and local modes, in VASP, in the small cell, on a 2×2×2 k-mesh (63 atoms): 2,321 s on 32 vCPUs (AMD EPYC).", "r²SCAN relaxation and displacements, in VASP, in the small cell (63 atoms): 1,463 s on 16 vCPUs (AMD EPYC).", "HSE06 relaxation and displacements, in VASP, in the small cell (63 atoms): 1,868 s on 32 vCPUs (AMD EPYC).", "PBEsol relaxation and displacements, in VASP, in the small cell (63 atoms): 408 s on 16 vCPUs (AMD EPYC).", "RPBE relaxation and displacements, in VASP, in the small cell (63 atoms): 644 s on 16 vCPUs (AMD EPYC).", "r²SCAN single point at another spin, in VASP, in the small cell (63 atoms): 169 s on 32 vCPUs (AMD EPYC)."]}